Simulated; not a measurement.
{"formula": "SnNb3Se6", "space_group": "P6_322", "property": "Bader charges", "method": {"name": "r²SCAN, with Bader's analysis of the density", "program": "our DFT code", "known_error": "In our tests on over 100 crystals, our DFT code's and VASP's mean charges of an element differed by 0.01 e in the median, and by about 0.3 e at most, in perchlorates, where our DFT code's match a calculation with all the electrons."}, "notes": ["A Bader charge is not an oxidation state: in a salt it's usually smaller, and in an alloy it also counts how the atoms share the space.", "Our own script averages the atoms' charges, and gives any maximum of the density on a bond between two like atoms of a non-metal or metalloid to those atoms.", "Electrons between the atoms, as in an electride, count as an atom's unless the density has a maximum there.", "The values leave out spin–orbit coupling."], "values": {"mean_charges_e": {"Sn": 1.04, "Nb": 1.42, "Se": -0.88}, "mean_basin_volumes_Å3": {"Sn": 25.3, "Nb": 14.4, "Se": 28.3}}, "structure": {"cell": {"a": 6.073, "c": 15.059}, "sites": [["Sn", "2c", "1/3", "2/3", 0.25], ["Nb", "2a", 0, 0, 0], ["Nb", "4f", "1/3", "2/3", 0.4998], ["Se", "12i", 0.0033, 0.3334, 0.6096]], "relaxed_in": "r²SCAN", "starting_structure": "a guess, made by putting other elements into another crystal's structure, and relaxing or resizing it with learned potentials"}, "ground_state": {"method": "r²SCAN", "program": "our DFT code", "energy_above_hull_meV_per_atom": 0, "magnetic_order": "none"}, "run_times": {"this_property": ["Our DFT code, r²SCAN single point with Bader charges (20 atoms, 256 k-points): 59 s on 16 vCPUs (Intel Xeon)."]}}